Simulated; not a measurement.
{"property": "nucleation of a metal on a surface: a small cluster, flat against heaped", "metal": "Au", "atoms": 6, "substrate": "bare WC(0001), ending in W", "series": ["Au clusters on bare WC(0001), ending in W, by the number of atoms", "Clusters of 6 atoms on bare WC(0001), ending in W, by the metal", "Clusters of 6 Au atoms, by the substrate"], "slab": "The slab was cut from the bulk crystal, with 7 atomic layers, and W outermost on both sides. The lowest 3 are held at the bulk's places. Its cell has 84 atoms.", "method": "Plane-wave PAW DFT, with a dipole correction, a 3×3 k-mesh and 0.15 eV of Gaussian smearing, from which the energies are extrapolated to none. r²SCAN+rVV10 (cutoff 450 eV) chose the structures. RPBE (420 eV) and PBEsol (420 eV) relaxed those again wherever they give a value, with no wider search. All are on r²SCAN+rVV10's lattice. In the DFT code each final energy had a search for lower electronic states with collinear spins, which doesn't try every magnetic order. There is no spin–orbit, zero-point or thermal term, and no vibrations were calculated. The free atom is in each method's lowest state, which needn't be the real atom's.", "search": "The learned potentials PET-MAD-S v1.6.0 and PET-OMat-S v1.0.0 (with D3) and a third one relaxed 490 random, grown and altered starts, and any that split or came within 4.3 Å of its periodic image was dropped. r²SCAN+rVV10 at 450 eV on a 2×2 k-mesh shifted off Γ began to relax 22 of their low structures, and went on with 5, of which 4 had the full settings. A potential also chose some of the relaxations' steps, but every structure here ends on DFT's own forces (at most 0.06 eV/Å, or 0.08 in the other relaxed methods).", "definitions": "A cluster is heaped if an atom sits on top of others, or stands over 1.2 Å above one and clearly further from the slab, so an upright one counts. Any other is called flat, and can be tilted, puckered or even three-dimensional. Either may be a saddle. One under which a bond of the slab has parted counts apart, as reacted. Reactions, alloying and defects weren't searched for. But for their difference, the energies are of the lower of flat and heaped, and a positive binding is a gain.", "known_errors": "This method missed our own marks against measurements. In r²SCAN+rVV10, dimers' binding on metals had a median error of 47% (0.09 eV; always guessing the measured median gives 34%), too strong in 6 of 14, with the right sign in 10 of 11 changes over 0.1 eV. Lone atoms' binding, nearly all on metals, had a median error of 26% (0.53 eV; always guessing the measured median gives 15%), too strong in 21 of 26, with the right sign in 48 of 62 changes over 0.1 eV. Whether the flat cluster of six is the lower gave the observed wetting in 50 of 59 pairs, and wrongly said 'wets' in 9 and 'does not wet' in 0, while guessing that metals alone are wetted gets 50. No nitride, silica or passivated face was among these. A search of twice the effort from another seed, on 25 random pairs of this sort, ended over 0.1 eV lower for 8 of 129 structures and as much higher for 1 (by at most 1.2 eV, or 11% of that one's binding against free atoms). It found 6 forms that the first hadn't, and missed 3. With a denser mesh (and a metal one layer thicker) or a wider sheet, the binding per atom of 12 clusters of four against free atoms moved by at most 0.09 eV (2%). Heaped less flat moved by at most 0.11 eV (10% of its mean size), but for one case whose new search missed the lowest heap, by 2.0 eV.", "doubts": ["Some of these results are doubtful; see the notes after them."], "energies_eV": {"heaped less flat, for the whole cluster (positive if flat is lower)": {"r²SCAN+rVV10": 0.68, "RPBE": 0.35, "PBEsol": 0.76}, "binding per atom, against lone adatoms": {"r²SCAN+rVV10": 0.04, "RPBE": -0.05, "PBEsol": 0.13}, "binding of the last atom, against a lone adatom": {"r²SCAN+rVV10": 0.12, "RPBE": -0.02, "PBEsol": 0.21}, "energy per atom over the bulk metal": {"r²SCAN+rVV10": -0.38, "RPBE": -0.52, "PBEsol": -0.44}, "binding per atom, against free atoms": {"r²SCAN+rVV10": 4.2, "RPBE": 2.98, "PBEsol": 4.18}, "binding against two clusters, of 4 and 2 atoms": {"r²SCAN+rVV10": 0.26, "RPBE": 0.0, "PBEsol": 0.38}, "binding against two clusters, of 3 and 3 atoms": {"r²SCAN+rVV10": 0.36, "RPBE": 0.01, "PBEsol": 0.42}}, "agreement_on_the_sign": {"heaped less flat, for the whole cluster (positive if flat is lower)": "all 3 methods agree", "binding per atom, against lone adatoms": "the methods disagree"}, "structures_in_r²SCAN+rVV10": {"surface_cell_ang": [[10.07, 0.0], [-5.04, 8.72]], "flat": {"shape": "planar", "raised_atoms": 0, "distances_between_neighbours_ang": [2.84, 2.87, 2.87, 2.87, 2.88, 2.9, 2.91, 2.91, 2.93], "each_atom's_nearest_in_the_slab_ang": ["W 2.70, W 2.71, W 2.72", "W 2.65, W 2.77, W 2.78", "W 2.81, W 2.82, W 2.89", "W 2.66, W 2.79, W 2.79", "W 2.68, W 2.75, W 2.77", "W 2.69, W 2.75, W 2.78"], "heights_over_the_clean_slab's_highest_atom_but_H_ang": [2.1, 2.16, 2.33, 2.18, 2.14, 2.17], "largest_move_of_a_slab_atom_but_H_ang": 0.08, "bader_charge_e": -2.94, "atoms'_Hirshfeld_moments_muB": [0.0, 0.0, 0.0, 0.0, 0.0, 0.0], "moment_of_the_cell_muB": 0.0, "work_function_eV": 4.44, "binding_within_the_cluster_lifted_off_and_frozen_eV": 10.87, "binding_of_that_frozen_cluster_to_the_slab_eV": 14.3, "distance_to_its_periodic_image_ang": 5.0, "atoms_from_its_middle_ang": ["Au -2.92 1.22 -0.08", "Au -0.45 -3.11 -0.02", "Au -0.40 -0.24 0.15", "Au -0.38 2.63 0.00", "Au 2.06 -1.71 -0.04", "Au 2.09 1.22 -0.01"], "nearest_slab_atoms_ang": ["W 0.38 -1.73 -2.12", "W 0.41 1.22 -2.12", "W -2.14 -0.31 -2.16", "W -2.12 2.72 -2.18", "W -4.66 1.19 -2.17", "W 2.96 2.68 -2.17", "W 2.97 -3.19 -2.17", "W 3.01 -0.24 -2.18", "W -2.15 -3.18 -2.20", "W 0.41 -4.65 -2.17", "W 0.43 4.16 -2.18"]}, "heaped": {"shape": "three-dimensional", "raised_atoms": 1, "distances_between_neighbours_ang": [2.67, 2.73, 2.73, 2.9, 2.9, 2.94, 2.94, 3.0, 3.07, 3.07], "each_atom's_nearest_in_the_slab_ang": ["W 2.70, W 2.75, W 2.76", "W 2.71, W 2.77, W 2.77", "W 2.70, W 2.75, W 2.76", "W 4.51", "W 2.66, W 2.76, W 2.77", "W 2.66, W 2.76, W 2.77"], "heights_over_the_clean_slab's_highest_atom_but_H_ang": [2.17, 2.18, 2.17, 4.23, 2.15, 2.15], "largest_move_of_a_slab_atom_but_H_ang": 0.08, "bader_charge_e": -2.59, "atoms'_Hirshfeld_moments_muB": [0.0, 0.0, 0.0, 0.0, 0.0, 0.0], "moment_of_the_cell_muB": 0.0, "work_function_eV": 4.48, "binding_within_the_cluster_lifted_off_and_frozen_eV": 10.31, "binding_of_that_frozen_cluster_to_the_slab_eV": 14.18, "distance_to_its_periodic_image_ang": 5.0, "atoms_from_its_middle_ang": ["Au 0.56 -2.02 -0.34", "Au 0.61 1.05 -0.33", "Au -2.03 -0.52 -0.34", "Au -0.25 -0.44 1.72", "Au 3.07 -0.48 -0.36", "Au -1.95 2.41 -0.36"], "nearest_slab_atoms_ang": ["W -1.15 0.99 -2.46", "W 1.43 -0.51 -2.46", "W 1.40 -3.44 -2.48", "W -3.68 -0.51 -2.48", "W 1.43 2.48 -2.49", "W -1.12 3.92 -2.51", "W 3.95 0.99 -2.51", "W -1.16 -2.01 -2.50", "W 3.95 -1.98 -2.51", "W -3.69 2.43 -2.51"]}}, "lone_adatom": {"binding_against_the_free_atom_eV": {"r²SCAN+rVV10": 4.15, "RPBE": 3.03, "PBEsol": 4.05}, "in_r²SCAN+rVV10": {"each_atom's_nearest_in_the_slab_ang": ["W 2.69, W 2.69, W 2.69"], "heights_over_the_clean_slab's_highest_atom_but_H_ang": [2.07], "largest_move_of_a_slab_atom_but_H_ang": 0.06, "bader_charge_e": -0.51, "atoms'_Hirshfeld_moments_muB": [0.0], "moment_of_the_cell_muB": 0.0, "work_function_eV": 4.54}}, "free_atom's_unpaired_electrons": {"r²SCAN+rVV10": 1.0, "RPBE": 1.0, "PBEsol": 1.0}, "bulk_metal_cohesive_energy_eV": {"r²SCAN+rVV10": 3.82, "RPBE": 2.46, "PBEsol": 3.73}, "clean_slab_in_r²SCAN+rVV10": {"work_function_eV": 5.18}, "other_runs": "Those of the lone adatom, the clean slab and the other references are in this pair's record of two atoms, and each smaller cluster's in its own.", "notes_on_the_results": {"doubts": ["With 4, 5 and 6 Au a learned potential gave a lower structure that came too near its periodic image, such as an endless chain, so a larger cell may hold a lower and longer shape."]}, "run_times": ["relaxations with a learned potential, and not DFT, 5 runs (90 atoms): 1 to 12 s each on one shared H100.", "search for a cluster's structures on the learned potential PET-MAD-S v1.6.0 (90 atoms): 192 s on 8 vCPUs (Intel Xeon).", "search for a cluster's structures on the learned potential PET-OMat-S v1.0.0 (90 atoms): 187 s on 8 vCPUs (Intel Xeon).", "r²SCAN+rVV10 points of a first look at a cluster, in the DFT code, 10 runs (90 atoms): 72 to 199 s each on 8 vCPUs (AMD EPYC, AMD EPYC 9755, Intel Xeon).", "r²SCAN+rVV10 points of a first look at a cluster (first steps chosen on PET-OMat-S v1.0.0, corrected to them), in the DFT code, 6 runs (90 atoms): 91 to 159 s each on 8 vCPUs (AMD EPYC 9755, Intel Xeon).", "r²SCAN+rVV10 points of a first look at a cluster (first steps chosen on PET-MAD-S v1.6.0, corrected to them), in the DFT code, 6 runs (90 atoms): 86 to 256 s each on 8 vCPUs (AMD EPYC 9755, Intel Xeon).", "r²SCAN+rVV10 points that relax a cluster, with the search for lower states (first steps chosen on PET-MAD-S v1.6.0, corrected to them), in the DFT code, 3 runs (90 atoms): 480 to 816 s each on 16 vCPUs (AMD EPYC, Intel Xeon).", "r²SCAN+rVV10 points that relax a cluster, with the search for lower states, in the DFT code (90 atoms): 588 s on 16 vCPUs (AMD EPYC).", "RPBE points that relax a cluster, with the search for lower states (first steps chosen on PET-MAD-S v1.6.0, corrected to them), in the DFT code, 2 runs (90 atoms): 471 to 522 s each on 16 vCPUs (AMD EPYC 9755).", "PBEsol points that relax a cluster, with the search for lower states (first steps chosen on PET-MAD-S v1.6.0, corrected to them), in the DFT code, 2 runs (90 atoms): 285 to 384 s each on 16 vCPUs (Intel Xeon, Intel Xeon 6975P-C).", "r²SCAN+rVV10 single points of a cluster lifted off its slab, with the search for lower states, in the DFT code, 2 runs (6 atoms): 66 to 194 s each on 8 vCPUs (AMD EPYC, Intel Xeon)."]}